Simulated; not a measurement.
{"title": "Diffusion of In through Ta₂C, as an interstitial", "series": ["Guests in Ta₂C, between the sites", "In in conducting carbides, between the sites"], "method": "Plane-wave PAW DFT in our DFT code, in a neutral periodic cell of the ideal crystal, of fixed size, at 0 K, with no zero-point energy or spin–orbit coupling. The learned potential PET-OMat-S 1.0 proposed starting structures, and gives none of the values. r²SCAN relaxed them with quicker settings: a 2×2×2 k-mesh, a smearing of 0.2 eV, coarser grids, larger cores for a host's late metals, and plane waves that fade out around 390 eV. r²SCAN's energies are single points at those structures, on a 6×6×6 mesh (interpolated from a coarser one) with that cutoff at 390 eV and a search for lower electronic and magnetic states, and are extrapolated from a smearing of 0.1 eV to none. PBEsol, RPBE and optB86b-vdW gave single points on the coarse mesh, with spin only where r²SCAN has moments and with those structures stretched to each one's own lattice, and take r²SCAN's correction for the mesh. Tantalum has 13 valence electrons.", "search": "The potential found 19 forms and tried 120 paths between them. r²SCAN then made 23 relaxations, screened the saddles that could matter by single points, and made 19 climbing-image elastic bands, from bent starts. No saddle's vibrations were calculated. The search lets the guest push out a host atom that stays near, but adds no other defect to the ideal crystal. This is diffusion through the perfect lattice, while in a real film grain boundaries are often much faster.", "definitions": "The migration barrier is the highest saddle of the lowest path found on which the guest can travel without end, over the defect's lowest form. The highest saddle over the guest's own element is the solution energy plus the barrier. The guest comes from body-centred tetragonal In. The host's formation energy takes its carbon from diamond. A relaxation volume is by how much the defect would swell the crystal at a fixed shape (which the bulk modulus also assumes), and directions are on the conventional cell's three axes.", "known_errors": "Interstitials' barriers in compounds haven't been checked against measurements. In tests, a final mesh 1.6 times as dense moved 9 barriers by 0.01 eV on average (0.4% of their size, and 0.03 eV at most), and 21 vacancies' formation energies by 0.03 eV on average (1.4% of their size, and 0.13 eV at most). Cells of twice the size moved 14 barriers by 0.09 eV on average (3.0% of their size, and 0.39 eV at most), and 12 vacancies' formation energies by 0.07 eV on average (2.3% of their size, and 0.29 eV at most). VASP in our DFT code's place moved 7 barriers by 0.01 eV on average (0.3% of their size, and 0.02 eV at most), and 4 vacancies' formation energies by 0.01 eV on average (0.3% of their size, and 0.02 eV at most). The search can miss a lower path or form. Of 53 routes that a test searched again, twice as hard and with other potentials, 4 ended with a saddle or a resting form over 0.1 eV lower, and 2 with one that much higher, by up to 23% of the barrier. ", "host": {"name": "Ta₂C", "structure": "anti-CdI₂ type", "space_group": "P-3m1 (164)", "r²SCAN lattice constants, Å": [3.11, 3.11, 4.942], "r²SCAN bulk modulus, GPa": 270, "supercell": "108 sites, at least 11.85 Å from their images", "formation energy, eV per atom": {"r²SCAN": -0.73, "PBEsol": -0.67, "RPBE": -0.66, "optB86b-vdW": -0.66}, "r²SCAN mean Bader charges, e": {"Ta": 1.0, "C": -2.01}, "r²SCAN chemical potentials, in eV from the pure elements'": {"Ta-rich": {"Ta": 0.0, "C": -2.19}, "C-rich": {"Ta": -1.1, "C": 0.0}}}, "values": {"migration barrier, eV": {"r²SCAN": 3.28, "PBEsol": 3.33, "RPBE": 3.09, "optB86b-vdW": 3.27}, "solution energy, eV": {"r²SCAN": 9.07, "PBEsol": 8.32, "RPBE": 8.79, "optB86b-vdW": 8.37}, "highest saddle over the guest's own element, eV": {"r²SCAN": 12.35, "PBEsol": 11.65, "RPBE": 11.88, "optB86b-vdW": 11.63}, "directions": "That barrier is for travel within the (0 0 1) plane or any equivalent.", "migration barrier in all three dimensions (an upper bound), eV": {"r²SCAN": 3.93, "PBEsol": 4.17, "RPBE": 3.73, "optB86b-vdW": 4.08}, "with the guest never resting on a host atom's site": {"lowest such form over the lowest of all, eV": {"r²SCAN": 0.66, "PBEsol": 0.8, "RPBE": 0.62, "optB86b-vdW": 0.91}, "migration barrier from that form, eV": {"r²SCAN": 2.91, "PBEsol": 3.05, "RPBE": 2.85, "optB86b-vdW": 2.92}}, "agreement": "r²SCAN, PBEsol, RPBE and optB86b-vdW put the migration barrier from 3.09 to 3.33 eV, a spread of 7% of r²SCAN's value."}, "rates": {"about": "Each is log₁₀ of a rate in s⁻¹, as ν exp(−E/kT) with that functional's energy. ν is 8.1 THz, the frequency in a sine-shaped well of the limiting hop's r²SCAN height, length and mass. That leaves out the entropy and the number of equivalent hops, which can add two or more decades, and an error of 0.1 eV is 0.75 decades at 400 °C.", "one interstitial's passages over the highest saddle": {"100 °C": {"r²SCAN": -31.4, "PBEsol": -32.1, "RPBE": -28.8, "optB86b-vdW": -31.2}, "400 °C": {"r²SCAN": -11.6, "PBEsol": -12.1, "RPBE": -10.2, "optB86b-vdW": -11.6}, "800 °C": {"r²SCAN": -2.5, "PBEsol": -2.8, "RPBE": -1.6, "optB86b-vdW": -2.4}}}, "the lowest form, in r²SCAN": {"form": "The guest is on a site of C, 0.28 Å from its centre. An atom of C (2.6 Å from the guest) lies off the sites, 2.2 Å from an atom of Ta.", "guest's nearest atoms' distances, Å": {"Ta": [2.47, 2.47, 2.47, 2.57, 2.57, 2.57], "C": [2.65, 3.17, 3.17, 3.17, 3.17, 3.17, 3.17]}, "guest's Bader charge, e": -0.44, "guest's Bader volume, Å³": 16.6, "guest's moment, μB": 0.0, "relaxation volume, Å³": 21.8, "atoms around the guest (x y z from it, Å)": "Ta 1.88 -1.09 1.17; Ta -1.88 -1.09 1.17; Ta 0.00 2.17 1.17; Ta 1.70 0.98 -1.65; Ta -1.70 0.98 -1.65; Ta 0.00 -1.96 -1.65; C 0.00 0.00 -2.65; C 1.58 2.73 -0.27; C 3.15 0.00 -0.27; C -1.58 2.73 -0.27; C 1.57 -2.73 -0.27; C -3.16 0.00 -0.27; C -1.57 -2.73 -0.27"}, "the highest saddle, in r²SCAN": {"on a hop in which": "an atom of C moves 2.37 Å and the guest moves 1.23 Å", "guest's nearest atoms' distances, Å": {"Ta": [2.42, 2.42, 2.55, 2.73, 2.89, 3.03, 3.04], "C": [3.14]}, "guest's Bader charge, e": -0.86, "guest's Bader volume, Å³": 19.5, "guest's moment, μB": 0.0, "relaxation volume, Å³": 27.9, "atoms around the guest (x y z from it, Å)": "Ta -0.77 2.25 -0.44; Ta 1.75 -1.67 -0.14; Ta -2.10 -1.42 -0.21; Ta 1.40 0.58 2.28; Ta -1.79 0.57 2.20; Ta 1.31 0.60 -2.67; Ta -0.21 -2.10 2.19; C 1.28 2.45 -1.49; Ta 2.80 1.46 -0.26; C 2.91 -0.35 -1.49; Ta -1.99 0.30 -2.79; Ta -0.22 -2.14 -2.69; C -0.21 -0.32 3.45"}, "path": {"about": "Energies here are r²SCAN's with the quicker settings, over form A, which is the lowest with the final ones. These hops can be repeated without end, and each round advances the guest by 3.11 Å along [0 1 0] on average.", "forms": {"A": {"energy, eV": 0.0, "form": "The guest is on a site of C, 0.28 Å from its centre. An atom of C (2.6 Å from the guest) lies off the sites, 2.2 Å from an atom of Ta."}, "B": {"energy, eV": 0.23, "form": "The guest lies off the sites, 1.5 Å from the nearest. Empty or shared sites: C (1.5 Å from the guest), Ta (1.5 Å from the guest), C (3.3 Å from the guest). An atom of Ta (2.4 Å from the guest) lies off the sites, 2.38 Å from an atom of C. An atom of C (3.8 Å from the guest) lies off the sites, 2.13 Å from an atom of Ta. An atom of C (4.8 Å from the guest) lies off the sites, 2.13 Å from an atom of Ta."}, "C": {"energy, eV": 1.17, "form": "The guest is on a site of C, 0.41 Å from its centre. Empty or shared site: C (2.7 Å from the guest). An atom of C (2.5 Å from the guest) lies off the sites, 2.19 Å from an atom of Ta. An atom of C (3.7 Å from the guest) lies off the sites, 2.1 Å from an atom of Ta."}}, "hops": [{"from": "A", "to": "B", "in which": "an atom of C moves 2.37 Å and the guest moves 1.23 Å", "top, eV": 3.24}, {"from": "B", "to": "C", "in which": "the guest moves 1.39 Å", "top, eV": 1.27}, {"from": "C", "to": "C", "in which": "the guest moves 2.34 Å", "top, eV": 2.05}, {"from": "C", "to": "B", "in which": "the guest moves 1.39 Å", "top, eV": 1.27}, {"from": "B", "to": "A", "in which": "an atom of C moves 2.37 Å and the guest moves 1.23 Å", "top, eV": 3.24}]}, "run_times": ["r²SCAN relaxation of the perfect supercell, in our DFT code (108 atoms): 64 s on 16 vCPUs (AMD EPYC).", "r²SCAN single points at the full cutoff, on the fine mesh with a search for lower electronic states, and on the coarse mesh, in our DFT code (108 atoms): 641 s on 16 vCPUs (AMD EPYC).", "single points in PBEsol, RPBE, optB86b-vdW, in our DFT code (108 atoms): 114 s on 8 vCPUs (AMD EPYC).", "relaxations of a reference crystal or molecule in each functional, in our DFT code, 8 runs (1 to 8 atoms): 4 to 25 s each on 8 vCPUs (AMD EPYC).", "a search for forms and paths with the learned potential PET-OMat-S 1.0, which only proposes structures, 2 runs (109 atoms): 1,463 to 2,182 s each on 8 vCPUs (AMD EPYC).", "a stretch of the search for the lowest path, which is many r²SCAN relaxations and elastic bands, in our DFT code (109 atoms): 464 s on one H100.", "r²SCAN single points at the full cutoff, on the fine mesh with a search for lower electronic states, and on the coarse mesh, in our DFT code, 7 runs (109 atoms): 28 to 39 s each on one H100.", "single points in PBEsol, RPBE, optB86b-vdW, in our DFT code (109 atoms): 47 s on one H100."]}